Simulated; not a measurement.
{"formula": "La4Ge3Si", "space_group": "Pmm2", "property": "plasma frequency and Fermi velocity", "method": {"name": "r²SCAN", "program": "The DFT code and BoltzTraP2 26.3.1", "known_error": "In our tests on 28 metals, its plasma frequencies missed the measured ones by 13% in the median and were mostly too high, most of all in the magnets Fe and FeSn, at 1.7 and 2.6 times the measured."}, "notes": ["BoltzTraP2 interpolated the bands from 440 irreducible k-points. The sums over the Fermi surface are at 300 K, without spin–orbit coupling. The plasma frequency is Drude's, unscreened. All electrons are taken to have one mean free path λ, which isn't calculated. Correlations that make electrons heavier are left out.", "These are the figures of the magnetic order that is given, and can change much with that order.", "The remaining notes are on the crystal's structure and ground state.", "r²SCAN can give a metal moments that are too large, or that the real one lacks, and can choose the wrong order."], "caution": "The crystal's structure or ground state is in some doubt; see the notes after the results.", "structure": {"cell": {"a": 4.095, "b": 4.582, "c": 11.403}, "sites": [["La", "1a", 0, 0, 0], ["La", "1b", 0, 0.5, 0.5007], ["La", "1c", 0.5, 0, 0.7196], ["La", "1d", 0.5, 0.5, 0.217], ["Ge", "1a", 0, 0, 0.2849], ["Ge", "1b", 0, 0.5, 0.789], ["Ge", "1c", 0.5, 0, 0.4343], ["Si", "1d", 0.5, 0.5, 0.9306]], "relaxed_in": "r²SCAN", "starting_structure": "a guess, made by putting other elements into another crystal's structure, and relaxing or resizing it with learned potentials"}, "values": {"plasma_frequency_eV": 2.88, "rms_fermi_velocity_1e5_m_per_s": 4.04, "resistivity_times_mean_free_path_1e-16_ohm_m2": 24.9, "lowest_plasma_frequency_eV": 1.9, "highest_plasma_frequency_eV": 3.96, "resistivity_times_mean_free_path_along_best_axis_1e-16_ohm_m2": 13.4, "resistivity_times_mean_free_path_along_worst_axis_1e-16_ohm_m2": 55.0, "spin_polarisation_of_current_percent": 2}, "ground_state": {"method": "r²SCAN", "program": "dft", "energy_above_hull_meV_per_atom": 23, "magnetic_order": "ferrimagnetic", "kind_of_order_is_decided_in_this_method": false}, "notes_on_the_results": {"notes": ["The plasma frequency is 3.96 eV along a, 2.34 along b and 1.90 along c, with a root mean square of 2.88.", "The resistivity times λ is 13.4 × 10⁻¹⁶ Ω m² along a, 35.5 along b and 55.0 along c, with a harmonic mean of 24.9.", "The mean plasma frequency is 2.05 eV for the spin of the positive moments and 2.02 eV for the spin of the negative moments, which add in squares. In these sums the two spins have 0.26 and 0.26 states per eV and atom, with root-mean-square velocities of 4.07 and 4.01 × 10⁵ m/s. With one relaxation time, the current's spin polarisation is 2%, in favour of the spin of the positive moments.", "The remaining notes are on the crystal's structure and ground state.", "The magnetic order is undecided, since a rougher run with opposed spins, which are slight within the atomic spheres, ended near or below parallel spins and wasn't followed up."]}, "run_times": {"this_property": ["r²SCAN single point with band energies, 5 runs (8 atoms, 432 k-points, spin-polarised): from 35 s (bands at 72 k-points) to 60 s (bands at 320 k-points) on 16 vCPUs (AMD EPYC), summing to 4.0 min.", "BoltzTraP2, band interpolation and Boltzmann transport, 3 runs (8 atoms, 10 bands): from 5 s (72 irreducible k-points) to 7 s (440 irreducible k-points) on 4 vCPUs (AMD EPYC), summing to 18 s.", "Together these used 65 vCPU-minutes."]}}